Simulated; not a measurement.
{"material": "amorphous SiO₂ on Si₀.₅Ge₀.₅(001), slab 1 of 3", "what": "A dielectric film's permittivity, and the inverse capacitance of its ideal interface, calculated in r²SCAN+rVV10", "check_against_measurements": "Neither the interface capacitance nor the permittivity was checked against measurements on such a channel. On six capacitors the same method's interface capacitance failed its check, doing worse than guessing. So it is only this model interface's, and shouldn't be taken for a real device's.", "starting_cell": "A slab has 19 Å of the channel, at r²SCAN's lattice from VASP, under 14 Å of the insulator, in a cell of 62 Å² with vacuum on both sides. Hydrogen closes the channel's back, and one of its deep planes is held. An ordered cell stands in for Si₀.₅Ge₀.₅. The film is one small network of tetrahedra, which stands in for the glass but repeats with the cell. Its own bonds all join a cation to an anion, hydrogen closes its top, and the interface is abrupt, with no interlayer. By our own rule, the channel's 8 cut bonds go to the film's anions. 16 networks were annealed by switching bonds under a model of springs. The learned potential PET-MAD relaxed 12 of low energy, of which 12 kept their bonds. r²SCAN in our DFT code (PAW, 500 eV) relaxed the lowest 3 of those to 0.04 eV/Å. The runs that made it aren't among those below.", "relaxation": "r²SCAN+rVV10 in our DFT code relaxed that cell again, to 0.01 eV/Å, on r²SCAN's lattice, at which it leaves the channel in slight tension (about 0.6% in Ge), with no spin and with only its lowest 3 Å held. No atom moved more than 0.39 Å. It wasn't searched for unstable modes.", "warnings": ["The channel is only about 2 to 3 nm thick, so it is a quantum well and not a wafer's inversion layer. The inverse capacitance includes the carriers' depth in it, and so depends on its thickness, on their sign and density, and on whether the interface holds them. In many such cells they spread through the whole well.", "The k-mesh is too coarse to resolve the subbands away from Γ, or any other valleys, and there is no spin–orbit coupling. Neither effect was tested.", "So small a cell of a glass gives only rough values."], "definitions": "The permittivity is along the film's normal. For a film of thickness t, 1/C per area is t/(ε ε₀) plus this one interface's inverse capacitance, and a capacitor's other interface adds its own. t counts from an arbitrary plane between the two sides, at the height 27.02 Å in the structure below, and each Å by which that plane is moved into the film adds 11.29/ε m²/F. A negative value only means that the film acts thinner than t. The added oxide thickness is the same quantity in Å of SiO₂. The channel's quantum capacitance is left out, and is a further term in series, which can be far larger.", "with_relaxed_ions": {"method": "r²SCAN+rVV10, on 4×4 k-points with 0.026 eV of Fermi–Dirac smearing. A charged sheet over the film draws in 3×10¹² holes per cm², and the values come from a straight line through the potential's change in the film. The ions relax in its field, at 0 K, with the film free along its normal and in shear but clamped in its plane. Constant forces cancel those that the first relaxation left.", "program": "Our DFT code (PAW, 500 eV)", "known_error": "The inverse capacitance depends on the model by several m²/F. Two of CaF₂ on Si(111), with 20 and 30 Å of Si, differ by 3.2. Four of SiO₂ on Si(001), with different bonding, were nearly 5 apart in a trial, which missed our bar of 2.9. The permittivity's error is unknown here. In thicker, unstrained crystalline films on metals it was a median of 4% from measurements, but four of five above 30 were 18 to 110% too high.", "warnings": ["Some of these results are doubtful; see the notes after them."], "why_null": "The film is too thin or uneven for one permittivity, which varies by 15% in its middle. The inverse capacitance's own estimated error is 3.6 m²/F.", "errors_from_the_lines_bend_and_any_leak_alone": {"permittivity": 0.6, "inverse_capacitance_m2_per_F": 4.0}, "static_permittivity": null, "inverse_interface_capacitance_m2_per_F": null, "added_oxide_thickness_A": null, "notes_on_the_results": {"warnings": ["The gate stack's results may be inaccurate because the permittivity varies by 15.4% near the middle of the film. Use a thicker film of one material."]}}, "with_frozen_ions": {"method": "r²SCAN+rVV10, on 4×4 k-points with 0.026 eV of Fermi–Dirac smearing. A charged sheet over the film draws in 3×10¹² holes per cm², and the values come from a straight line through the potential's change in the film. The ions are frozen.", "program": "Our DFT code (PAW, 500 eV)", "known_error": "The inverse capacitance depends on the model by several m²/F. Two of CaF₂ on Si(111), with 20 and 30 Å of Si, differ by 3.2. Four of SiO₂ on Si(001), with different bonding, were nearly 5 apart in a trial, which missed our bar of 2.9. The permittivity's error is unknown here. In thicker, unstrained crystalline films on metals it was 5% too high on average.", "warnings": ["Some of these results are doubtful; see the notes after them."], "why_null": "The film is too thin or uneven for one permittivity, which varies by 7% in its middle. The inverse capacitance's own estimated error is 2.8 m²/F.", "errors_from_the_lines_bend_and_any_leak_alone": {"permittivity": 0.2, "inverse_capacitance_m2_per_F": 3.0}, "electronic_permittivity": null, "inverse_interface_capacitance_m2_per_F": null, "added_oxide_thickness_A": null, "notes_on_the_results": {"warnings": ["The gate stack's results may be inaccurate because the permittivity varies by 7.1% near the middle of the film. Use a thicker film of one material."]}}, "structure": {"about": "As relaxed above.", "cell_in_the_plane_A": [[7.853, 0.0], [0.0, 7.853]], "symbols": "Ge Si Ge Si Si Ge Ge Si Ge Si Si Ge Ge Si Ge Si Ge Si Ge Si Si Ge Ge Si Ge Si Si Ge Ge Si Ge Si Ge Si Ge Si Si Ge Ge Si Ge Si Si Ge Ge Si Ge Si Ge Si Ge Si Si Ge Ge Si Ge Si Si Ge H H H H H H H H Si Si Si Si Si Si Si Si Si Si Si Si Si Si Si Si Si Si Si Si O O O O O O O O O O O O O O O O O O O O O O O O O O O O O O O O O O O O O O O O O O H H H H", "positions_A": "7.55 3.90 26.68; 0.30 7.84 26.78; 3.56 0.03 26.66; 4.30 3.85 26.75; 7.80 5.93 25.43; 0.01 1.89 25.38; 3.95 5.82 25.44; 3.87 2.00 25.34; 1.93 5.86 24.05; 1.95 1.97 23.98; 5.89 5.89 24.03; 5.86 1.93 24.00; 1.96 3.91 22.60; 1.93 7.85 22.66; 5.91 7.81 22.60; 5.85 3.94 22.67; 7.80 3.95 21.25; 0.03 7.81 21.25; 3.88 0.00 21.26; 3.94 3.90 21.26; 7.82 5.90 19.86; 0.01 1.93 19.88; 3.94 5.86 19.87; 3.89 1.97 19.88; 1.93 5.90 18.49; 1.97 1.94 18.50; 5.90 5.87 18.48; 5.86 1.97 18.50; 1.98 3.89 17.11; 1.94 0.01 17.12; 5.90 7.83 17.11; 5.86 3.93 17.11; 7.82 3.94 15.73; 0.01 7.83 15.73; 3.89 0.02 15.73; 3.94 3.90 15.73; 7.83 5.90 14.35; 0.02 1.94 14.35; 3.94 5.86 14.35; 3.90 1.98 14.35; 1.94 5.91 12.97; 1.98 1.94 12.97; 5.91 5.87 12.97; 5.86 1.98 12.97; 1.98 3.90 11.59; 1.94 0.02 11.59; 5.91 7.83 11.59; 5.87 3.94 11.59; 7.83 3.94 10.21; 0.02 7.83 10.21; 3.90 0.02 10.21; 3.94 3.91 10.21; 7.84 5.91 8.83; 0.02 1.94 8.82; 3.95 5.86 8.82; 3.91 1.98 8.83; 1.94 5.91 7.47; 1.98 1.94 7.47; 5.91 5.87 7.47; 5.87 1.99 7.47; 1.97 4.72 6.50; 1.94 7.11 6.50; 1.99 3.07 6.56; 1.96 0.82 6.56; 5.91 7.00 6.56; 5.89 4.74 6.56; 5.89 0.79 6.50; 5.87 3.18 6.50; 2.52 2.49 33.85; 2.01 3.98 28.97; 2.53 5.64 33.51; 3.34 7.73 38.13; 6.46 5.57 30.93; 6.06 7.76 39.26; 6.59 2.66 38.12; 1.63 6.46 30.76; 3.53 3.77 40.89; 5.82 0.10 29.00; 3.80 6.97 40.91; 5.39 6.39 33.71; 0.03 1.65 35.61; 6.41 2.51 30.97; 7.74 5.18 39.56; 1.86 5.19 37.39; 5.40 1.72 33.73; 1.58 1.67 31.06; 3.61 2.79 37.83; 0.13 6.42 35.32; 2.68 6.58 37.23; 3.59 3.10 39.42; 4.96 7.55 38.08; 5.87 1.45 29.88; 6.41 4.03 30.41; 1.44 1.99 34.92; 6.55 5.95 34.74; 0.57 5.33 36.43; 4.01 2.20 34.42; 2.64 6.17 31.99; 4.45 0.16 28.17; 2.89 7.56 39.69; 3.87 5.36 40.83; 5.50 2.47 32.30; 2.93 1.34 37.58; 2.81 3.93 37.01; 2.26 4.06 33.55; 0.61 3.76 28.20; 1.37 4.99 38.92; 5.64 5.64 32.31; 2.39 1.66 32.46; 1.69 0.19 30.40; 5.42 0.13 33.47; 7.15 0.06 28.04; 1.86 7.84 27.26; 3.28 3.81 27.99; 3.93 5.97 34.26; 0.05 2.04 31.40; 6.65 1.40 39.15; 7.82 0.06 35.92; 2.07 5.51 29.53; 6.66 2.10 34.65; 7.75 2.45 37.01; 5.31 7.56 40.69; 5.16 2.74 37.37; 1.29 6.43 34.19; 5.84 3.82 27.26; 0.13 6.03 31.21; 2.17 2.84 30.10; 7.22 6.65 39.11; 6.78 4.01 38.97; 5.82 6.59 29.86; 7.80 5.09 41.02; 3.26 7.41 42.20; 2.18 3.58 41.46; 4.56 3.12 41.72"}, "run_times": ["r²SCAN+rVV10 relaxation of the stack in our DFT code (134 atoms): 541 s on 16 vCPUs (AMD EPYC).", "r²SCAN+rVV10 gating of the stack with frozen ions in our DFT code (134 atoms): 656 s on 16 vCPUs (AMD EPYC).", "r²SCAN+rVV10 gating of the stack with relaxed ions in our DFT code (134 atoms): 1,838 s on 32 vCPUs (AMD EPYC)."]}